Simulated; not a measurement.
{"formula": "AcB2O4I", "space_group": "P-1", "property": "Bader charges", "method": {"name": "r²SCAN, with Bader's analysis of the density", "program": "our DFT code", "known_error": "In our tests on over 100 crystals, our DFT code's and VASP's mean charges of an element differed by 0.01 e in the median, and by about 0.3 e at most, in perchlorates, where our DFT code's match a calculation with all the electrons."}, "notes": ["Sites are numbered by element in the order of the structure's list, and are given only where an element's atoms differ by 0.05 e or more.", "A Bader charge is not an oxidation state: in a salt it's usually smaller, and in an alloy it also counts how the atoms share the space.", "Our own script averages the atoms' charges, and gives any maximum of the density on a bond between two like atoms of a non-metal or metalloid to those atoms.", "The values leave out spin–orbit coupling.", "The remaining notes are on the crystal's structure and ground state.", "The gap in r²SCAN is typically 20 to 30% too narrow, by our tests."], "structure": {"cell": {"a": 4.321, "b": 6.853, "c": 9.255, "alpha": 82.8, "beta": 89.66, "gamma": 72.19}, "sites": [["Ac", "2i", 0.216, 0.0395, 0.2017], ["B", "2i", 0.1619, 0.3485, 0.8689], ["B", "2i", 0.4389, 0.4464, 0.1691], ["O", "2i", 0.1041, 0.4749, 0.157], ["O", "2i", 0.1607, 0.1566, 0.9218], ["O", "2i", 0.3702, 0.7484, 0.8127], ["O", "2i", 0.4687, 0.3752, 0.847], ["I", "2i", 0.144, 0.222, 0.5495]], "relaxed_in": "r²SCAN", "starting_structure": "a guess, made by putting other elements into a known structure and scaling its cell"}, "values": {"mean_charges_e": {"Ac": 2.33, "B": 2.42, "O": -1.62, "I": -0.69}, "charges_of_unlike_sites_e": {"O1": -1.66, "O2": -1.59, "O3": -1.58, "O4": -1.66}, "mean_basin_volumes_Å3": {"Ac": 22.1, "B": 1.5, "O": 15.0, "I": 44.2}}, "ground_state": {"method": "r²SCAN", "program": "our DFT code", "energy_above_hull_meV_per_atom": 0, "magnetic_order": "none"}, "run_times": {"this_property": ["Our DFT code, r²SCAN single point with Bader charges (16 atoms, 162 k-points): 28 s on 16 vCPUs (Intel Xeon)."]}}